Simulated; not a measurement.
{"material": "Pm-3m RbGeI₃(110) on F-43m BAs(110)", "family": "junctions of semiconductors and insulators", "design": {"substrate": "BAs", "film": "RbGeI3", "fit": 1}, "method": "One abrupt interface between two stoichiometric slabs in vacuum, at 0 K, with the film strained to the substrate. Indices are on the axes of each space group's standard setting. Each crystal was relaxed beforehand in r²SCAN+rVV10 in VASP. The learned potential PET-MAD ranked its faces and endings, and with D3 chose the arrangement, and but for magnetic metals and some other magnets set the film's thinning and inner displacements and each slab's far face, which DFT holds as they are. r²SCAN+rVV10 in our DFT code (PAW, 480 eV, dipole correction) relaxed up to 6 Å on each side of the interface, and the same atoms of each slab alone, for up to three pairs of endings. The values are those of the pair with the highest work of separation less the cost of its two cuts, which is the potential's less what the bare slabs gain in DFT. Band edges are those of the unstrained bulk crystals in HSE06, plus any spin–orbit shift from r²SCAN in VASP, lined up by the atoms' potentials in each slab's middle, and followed to the interface along any field there.", "check_against_measurements": {"summary": "The valence offsets were compared with published measurements on 103 pairs, whatever face was measured, and the conduction offsets on 40, many of them derived from measured gaps. They were 0.91 and 0.93 eV off (root mean square). Half of the valence offsets were within 0.38 eV, but 19 missed by over 1 eV, and the worst by 3.9 eV. Sorted afterwards, those with a face that is said to be made neutral by a partly filled plane, or with a warning of a field, did no better than predicting no change, and those with a gap of over 6 eV were about 1.2 eV off. The work and the dipole are unchecked. About a fifth of the library was added after this comparison: most of its magnets, ordered alloys and semimetals, every crystal of over 24 atoms, and those with Pr, Nd or a noble gas.", "properties": {"valence offset": {"bar": "missed, with a mean error in a change of 0.92 eV, against a bar of 0.35 and 1.76 for predicting no change", "least_change_taken_as_resolved": "0.95 eV"}, "conduction offset": {"bar": "missed, with a mean error in a change of 0.70 eV, against a bar of 0.35 and 1.42 for predicting no change", "least_change_taken_as_resolved": "0.95 eV"}}}, "known_limit": "Our DFT code often warns that a k-mesh, which is shifted off Γ, lacks the crystal's symmetry. For 107 bulk crystals with that warning, the HSE06 gaps were within 0.1 eV of VASP's. Its effect on the slabs is untested.", "warnings": ["Nothing tests how far the two crystals would react in time, or whether this interface could be grown. Other faces, endings or oxygen contents can give very different values."], "caution": "Some of these results are doubtful; see the notes after them.", "substrate": {"formula": "BAs", "space_group": "F-43m", "lattice_lengths_A": [4.78, 4.78, 4.78], "face": "(110)", "cells_in_the_ending": 1, "outer_planes_before_relaxing": "BAs, BAs at 1.7 Å", "on_the_relaxed_bare_face": "each element's outermost atom lies at a depth of 0.0 Å for As and 0.5 Å for B", "hse06_gap_eV": 1.75, "r2scan_rvv10_gap_without_spin_orbit_coupling_eV": 1.34, "spin_orbit_coupling_included": true, "bare_ionisation_energy_eV": 5.45, "bare_electron_affinity_eV": 3.69}, "film": {"formula": "RbGeI3", "space_group": "Pm-3m", "lattice_lengths_A": [5.826, 5.826, 5.826], "face": "(110)", "cells_in_the_ending": 1, "outer_planes_before_relaxing": "I, RbGeI at 2.1 Å (the cut goes through a plane of I₂, and leaves it partly filled, with I)", "on_the_relaxed_bare_face": "each element's outermost atom lies at a depth of 0.0 Å for I, 1.4 Å for Ge and 2.1 Å for Rb", "note": "The lattice lengths are the unstrained crystal's, and the bare levels the strained film's.", "hse06_gap_eV": 0.36, "r2scan_rvv10_gap_without_spin_orbit_coupling_eV": 0.33, "spin_orbit_coupling_included": true, "bare_ionisation_energy_eV": 4.83, "bare_electron_affinity_eV": 4.47}, "fit": "1 cell of RbGeI₃(110) on 3 of BAs(110), with [001] along [1-1-2], in 48.5 Å² and 114 atoms; the film is strained by +0.5% and +0.5% in the plane and −0.2% along its normal", "values": {"valence_offset_eV": 0.49, "conduction_offset_eV": -0.91, "work_of_separation_J_per_m2": 0.45, "shortest_distance_across_A": 2.35, "interface_dipole_eV": -0.13, "alignment": "straddling (type I), with the lower conduction edge in RbGeI₃ and the higher valence edge in RbGeI₃"}, "standard_errors": {}, "definitions": {"valence_offset_eV": "The film's valence edge less the substrate's.", "conduction_offset_eV": "The film's conduction edge less the substrate's.", "work_of_separation_J_per_m2": "The energy to part the interface into two relaxed slabs, with the film still strained.", "shortest_distance_across_A": "The shortest distance between an atom of the substrate and one of the film.", "interface_dipole_eV": "How far joining raises the film's levels against the substrate's, from where a common vacuum level puts them."}, "search": ["the learned potential PET-MAD, with D3's dispersion, relaxed 32 placings, and has a work of separation of 0.49 J/m² for this one", "BAs ends, before relaxing and in one cell of its face, in BAs, BAs at 1.7 Å", "RbGeI₃ ends, before relaxing and in one cell of its face, in I, RbGeI at 2.1 Å (the cut goes through a plane of I₂, and leaves it partly filled, with I)"], "other_endings": [], "bonding": "shortest distance across 2.35 Å (I–B, the film's atom first); contacts within 1.17 times their covalent radii and 0.7 Å of both atoms' shortest: I–B 4.1 per nm² at 2.35–2.47 Å, Ge–As 2.1 per nm² at 2.62 Å, Rb–As 2.1 per nm² at 3.89 Å", "structure": {"cell_A": [[3.38, 4.78, 0.0], [-6.761, 4.78, 0.0], [0.0, 0.0, 61.44]], "symbols": "B As B As B As B As B As B As B As B As B As B As B As B As B As B As B As B As B As B As B As B As B As B As B As B As B As B As B As B As B As B As B As B As B As B As B As B As B As B As B As B As B As B As I Rb Ge I I I Rb Ge I I I Rb Ge I I I Rb Ge I I I Rb Ge I I I Rb Ge I I", "substrate_atoms": 84, "positions_from_the_learned_potential_A": [[-1.69, 6.9, 7.49], [-3.38, 5.9, 6.97], [-3.38, 9.56, 8.79], [-5.07, 3.61, 8.81], [-1.69, 7.16, 10.51], [-3.38, 5.97, 10.49], [-3.38, 4.78, 12.19], [-1.69, 8.37, 12.19], [-1.69, 7.17, 13.88], [-3.38, 5.98, 13.88], [-3.38, 4.78, 15.57], [-5.07, 3.59, 15.57], [-1.69, 7.17, 17.26], [-3.38, 5.98, 17.26], [-3.38, 9.56, 18.95], [-5.07, 3.59, 18.95], [-1.69, 7.17, 20.64], [-3.38, 5.98, 20.64], [-3.38, 4.78, 22.33], [-5.07, 3.59, 22.33], [-1.69, 7.17, 24.02], [-3.38, 5.98, 24.02], [-3.38, 4.77, 25.71], [-1.7, 8.36, 25.7], [-1.7, 7.12, 27.37], [-3.39, 5.96, 27.4], [-3.36, 4.65, 28.99], [-1.73, 8.32, 29.07], [-5.07, 6.9, 7.49], [-0.0, 1.12, 6.97], [-0.0, 4.78, 8.79], [1.69, 3.61, 8.81], [-5.07, 7.16, 10.51], [0.0, 1.19, 10.49], [0.0, 0.0, 12.19], [1.69, 3.59, 12.19], [1.69, 2.39, 13.88], [0.0, 1.2, 13.88], [0.0, 0.0, 15.57], [1.69, 3.59, 15.57], [-5.07, 7.17, 17.26], [0.0, 1.2, 17.26], [-0.0, 4.78, 18.95], [1.69, 3.59, 18.95], [1.69, 2.39, 20.64], [0.0, 1.2, 20.64], [0.0, 0.0, 22.33], [1.69, 3.59, 22.33], [-5.07, 7.17, 24.02], [-0.0, 1.2, 24.02], [-3.38, 9.55, 25.69], [1.69, 3.58, 25.7], [-5.05, 7.16, 27.39], [-0.01, 1.25, 27.38], [-3.44, 9.33, 28.71], [1.69, 3.52, 29.15], [-1.69, 2.12, 7.49], [-0.0, 5.9, 6.97], [-3.38, 4.78, 8.79], [-1.69, 3.61, 8.81], [-1.69, 2.38, 10.51], [0.0, 5.97, 10.49], [0.0, 4.78, 12.19], [-1.69, 3.59, 12.19], [-1.69, 2.39, 13.88], [0.0, 5.98, 13.88], [0.0, 4.78, 15.57], [-1.69, 3.59, 15.57], [-1.69, 2.39, 17.26], [0.0, 5.98, 17.26], [-3.38, 4.78, 18.95], [-1.69, 3.59, 18.95], [-1.69, 2.39, 20.64], [0.0, 5.98, 20.64], [0.0, 4.78, 22.33], [-1.69, 3.59, 22.33], [-1.69, 2.39, 24.02], [-0.0, 5.98, 24.02], [0.0, 4.78, 25.7], [-1.69, 3.59, 25.69], [-1.7, 2.42, 27.39], [0.02, 6.0, 27.37], [0.01, 4.72, 28.94], [-1.64, 3.5, 29.15], [-2.9, 8.41, 54.47], [-3.65, 5.31, 52.4], [2.01, 5.01, 53.04], [-0.18, 2.76, 52.98], [-0.41, 6.57, 50.93], [2.87, 4.24, 50.53], [-0.2, 2.84, 48.69], [-1.89, 7.62, 48.69], [-3.58, 5.23, 48.69], [-3.58, 8.82, 46.64], [-0.2, 6.43, 46.64], [-3.58, 5.23, 44.58], [1.49, 5.23, 44.58], [-0.2, 2.84, 44.58], [-0.2, 6.43, 42.53], [-3.58, 8.82, 42.53], [-0.2, 2.84, 40.47], [-1.89, 7.62, 40.47], [-3.58, 5.23, 40.47], [-3.58, 8.82, 38.42], [-0.2, 6.43, 38.42], [-3.58, 5.23, 36.36], [1.49, 5.23, 36.36], [-0.2, 2.84, 36.36], [-0.36, 6.68, 34.51], [-3.83, 8.76, 33.97], [-0.32, 2.57, 32.69], [-1.76, 7.61, 31.57], [-3.65, 5.62, 31.19], [0.16, 5.72, 31.03]], "relaxed_positions_A": [[-1.69, 6.9, 7.49], [-3.38, 5.9, 6.97], [-3.38, 9.56, 8.79], [-5.07, 3.61, 8.81], [-1.69, 7.16, 10.51], [-3.38, 5.97, 10.49], [-3.38, 4.78, 12.19], [-1.69, 8.37, 12.19], [-1.69, 7.17, 13.88], [-3.38, 5.98, 13.88], [-3.38, 4.78, 15.57], [-5.07, 3.59, 15.57], [-1.69, 7.17, 17.26], [-3.38, 5.98, 17.26], [-3.38, 9.56, 18.95], [-5.07, 3.59, 18.95], [-1.69, 7.17, 20.64], [-3.38, 5.98, 20.64], [-3.38, 4.78, 22.33], [-5.07, 3.59, 22.33], [-1.69, 7.17, 24.02], [-3.38, 5.98, 24.02], [-3.38, 4.76, 25.71], [-1.69, 8.36, 25.71], [-1.69, 7.12, 27.36], [-3.39, 5.95, 27.42], [-3.35, 4.63, 29.0], [-1.72, 8.31, 29.07], [-5.07, 6.9, 7.49], [-0.0, 1.12, 6.97], [-0.0, 4.78, 8.79], [1.69, 3.61, 8.81], [-5.07, 7.16, 10.51], [0.0, 1.19, 10.49], [0.0, 0.0, 12.19], [1.69, 3.59, 12.19], [1.69, 2.39, 13.88], [0.0, 1.2, 13.88], [0.0, 0.0, 15.57], [1.69, 3.59, 15.57], [-5.07, 7.17, 17.26], [0.0, 1.2, 17.26], [0.0, 4.78, 18.95], [1.69, 3.59, 18.95], [1.69, 2.39, 20.64], [0.0, 1.2, 20.64], [0.0, 0.0, 22.33], [1.69, 3.59, 22.33], [-5.07, 7.17, 24.02], [0.0, 1.2, 24.02], [-3.38, 9.55, 25.69], [1.69, 3.58, 25.71], [-5.05, 7.16, 27.39], [-0.01, 1.25, 27.38], [-3.44, 9.32, 28.71], [1.68, 3.51, 29.18], [-1.69, 2.12, 7.49], [-0.0, 5.9, 6.97], [-3.38, 4.78, 8.79], [-1.69, 3.61, 8.81], [-1.69, 2.38, 10.51], [0.0, 5.97, 10.49], [0.0, 4.78, 12.19], [-1.69, 3.59, 12.19], [-1.69, 2.39, 13.88], [0.0, 5.98, 13.88], [0.0, 4.78, 15.57], [-1.69, 3.59, 15.57], [-1.69, 2.39, 17.26], [0.0, 5.98, 17.26], [-3.38, 4.78, 18.95], [-1.69, 3.59, 18.95], [-1.69, 2.39, 20.64], [0.0, 5.98, 20.64], [0.0, 4.78, 22.33], [-1.69, 3.59, 22.33], [-1.69, 2.39, 24.02], [0.0, 5.98, 24.02], [0.0, 4.78, 25.7], [-1.68, 3.59, 25.7], [-1.7, 2.43, 27.39], [0.02, 5.99, 27.38], [0.01, 4.71, 28.94], [-1.64, 3.49, 29.17], [-2.94, 8.41, 54.49], [-3.69, 5.32, 52.42], [1.97, 5.01, 53.06], [-0.22, 2.76, 52.99], [-0.45, 6.58, 50.95], [2.84, 4.25, 50.55], [-0.24, 2.85, 48.71], [-1.93, 7.63, 48.71], [-3.62, 5.24, 48.71], [-3.62, 8.82, 46.65], [-0.24, 6.43, 46.65], [-3.62, 5.24, 44.6], [1.45, 5.24, 44.6], [-0.24, 2.85, 44.6], [-0.24, 6.43, 42.54], [-3.62, 8.82, 42.54], [-0.24, 2.85, 40.49], [-1.93, 7.63, 40.49], [-3.62, 5.24, 40.49], [-3.62, 8.82, 38.43], [-0.24, 6.43, 38.43], [-3.62, 5.24, 36.38], [1.45, 5.24, 36.38], [-0.24, 2.85, 36.38], [-0.4, 6.68, 34.52], [-3.84, 8.81, 34.03], [-0.33, 2.62, 32.74], [-1.78, 7.58, 31.59], [-3.67, 5.57, 31.26], [0.18, 5.72, 31.05]], "largest_force_eV_per_A": 0.037}, "notes_on_the_results": {"warnings": ["RbGeI₃'s bare levels, and so the dipole, are those of its partly filled plane, and may be far from a real surface's. So may the line-up, where the crystals hardly bond."]}, "run_times": ["structure search with the learned potential PET-MAD and D3 (114 atoms): 302 s on 16 vCPUs (AMD EPYC).", "r²SCAN+rVV10 potentials and edges of a bulk crystal in our DFT code, 2 runs (2 to 5 atoms): 4 to 12 s each on 16 vCPUs (AMD EPYC, Intel Xeon).", "HSE06 band edges of a bulk crystal in our DFT code, 2 runs (2 to 5 atoms): 8 to 18 s each on 16 vCPUs (AMD EPYC, Intel Xeon).", "r²SCAN+rVV10 relaxation of a slab in our DFT code, 3 runs (30 to 114 atoms): 51 to 252 s each on 16 vCPUs (AMD EPYC).", "r²SCAN+rVV10 single point of a slab in our DFT code, 3 runs (30 to 114 atoms): 21 to 134 s each on 16 vCPUs (AMD EPYC, Intel Xeon)."]}